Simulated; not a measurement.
{"formula": "Cs8PI5", "space_group": "I-4", "property": "Bader charges", "method": {"name": "r²SCAN+rVV10, with Bader's analysis of the density", "program": "our DFT code", "known_error": "In our tests on over 100 crystals, our DFT code's and VASP's mean charges of an element differed by 0.01 e in the median, and by about 0.3 e at most, in perchlorates, where our DFT code's match a calculation with all the electrons."}, "notes": ["A Bader charge is not an oxidation state: in a salt it's usually smaller, and in an alloy it also counts how the atoms share the space.", "Our own script averages the atoms' charges, and gives any maximum of the density on a bond between two like atoms of a non-metal or metalloid to those atoms.", "The values leave out spin–orbit coupling."], "caution": "The crystal's structure or ground state is in some doubt; see the notes after the results.", "structure": {"cell": {"a": 11.114, "c": 11.209}, "sites": [["Cs", "8g", 0.0733, 0.3038, 0.9487], ["Cs", "8g", 0.0767, 0.1628, 0.2706], ["P", "2a", 0, 0, 0], ["I", "2c", 0, 0.5, 0.25], ["I", "8g", 0.1167, 0.2455, 0.6124]], "relaxed_in": "r²SCAN+rVV10", "starting_structure": "a guess, made by putting other elements into another crystal's structure, and relaxing or resizing it with learned potentials"}, "values": {"mean_charges_e": {"Cs": 0.75, "P": -1.89, "I": -0.82}, "mean_basin_volumes_Å3": {"Cs": 41.2, "P": 52.5, "I": 60.1}}, "ground_state": {"method": "r²SCAN+rVV10", "program": "our DFT code", "energy_above_hull_meV_per_atom": 3, "magnetic_order": "none"}, "notes_on_the_results": {"notes": ["The remaining notes are on the crystal's structure and ground state.", "At its size, the gap in r²SCAN+rVV10 is typically 20 to 40% too narrow, by our tests, and can be under half the real one."]}, "run_times": {"this_property": ["Our DFT code, r²SCAN+rVV10 single point with Bader charges (14 atoms, 4×4×4 k-mesh): 30 s on 16 vCPUs (Intel Xeon)."]}}